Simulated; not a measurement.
{"material": "I4/mcm Mo₅Si₃(100) on P4₃2₁2 Y₂Ge₂O₇(001)", "family": "metals on semiconductors and insulators", "design": {"substrate": "Y2Ge2O7", "film": "Mo5Si3", "fit": 1}, "method": "One abrupt interface between two stoichiometric slabs in vacuum, at 0 K, with the film strained to the substrate. Indices are on the axes of each space group's standard setting. Each crystal was relaxed beforehand in r²SCAN+rVV10 in VASP. The learned potential PET-MAD ranked its faces and endings, and with D3 chose the arrangement, and but for magnetic metals and some other magnets set the film's thinning and inner displacements and each slab's far face, which DFT holds as they are. r²SCAN+rVV10 in our DFT code (PAW, 480 eV, dipole correction) relaxed up to 6 Å on each side of the interface, and the same atoms of each slab alone, for up to three pairs of endings. The values are those of the pair with the highest work of separation less the cost of its two cuts, which is the potential's less what the bare slabs gain in DFT. That pair's bare substrate is then looked up in a table, made once beforehand, of the slabs that this library's calculations relaxed for the same cut of that face. The lowest in the same cell and on the same k-mesh is taken, unless one on another mesh, or in a smaller cell that tiles this one, is clearly lower. Any with more paired anions is passed over. The table's slab is run as it stands, in this cell and on this k-mesh, and here it's 0.35 J/m² lower than the search's own. So the work of separation, the substrate's bare levels and the dipole are that slab's. The bare film is the search's own, and may not be its lowest. The field that carries the joined cell's band edges to the interface is still fitted with the search's own slab. Band edges are those of the unstrained bulk crystals in HSE06, plus any spin–orbit shift, lined up by the atoms' potentials in each slab's middle, and followed to the interface along any field there. The spin–orbit shifts of Y₂Ge₂O₇ are from r²SCAN in VASP.", "check_against_measurements": {"summary": "The barriers were compared with published measurements on 249 pairs, whatever face was measured and with a pair's two barriers related by its measured gap, and were 0.45 eV off for electrons and 0.53 for holes (root mean square), with the largest misses on wide gaps. Their differences between two substrates under one metal beat predicting none, though for electrons only narrowly without the gaps of over 5 eV, but those between two metals on one substrate didn't: they were 0.44 eV off against 0.38, though 70% of those measured at 0.2 eV or more had the right sign. The works were compared with those of 62 pairs, mostly from liquid drops on ceramics or glass and then raised by 28% (the median by which the solid metals' calculated surface energies exceed their liquids' measured surface tensions), and were 0.76 J/m² too high on average, most of all on nitrides, SiC and diamond, and their differences were worse than predicting none (1.04 against 0.54 J/m²). The dipole is unchecked. Where two metals' barriers were calculated to differ by 0.65 eV or more, the measured difference was typically a third of that, so a ranking of metals is the calculation's, and may not hold in real contacts. The 25 electron barriers that were calculated at 0.6 eV or less, with 1.5 eV or more for holes, were 0.5 eV too low on average. About a fifth of the library was added after this comparison: most of its magnets, ordered alloys and semimetals, every crystal of over 24 atoms, and those with Pr, Nd or a noble gas. Eleven electron barriers with those metals, seven of them Cr's, were then 0.77 eV off, or 0.43 without Cr on BN, which was 2.2 eV too low. Three more were stopped unfinished.", "properties": {"electron barrier": {"bar": "missed, with an error in a change of substrate of 0.63 eV, against a bar of 0.40 and 1.31 for predicting no change", "least_change_taken_as_resolved": "0.65 eV"}, "hole barrier": {"bar": "missed, with an error in a change of substrate of 0.80 eV, against a bar of 0.40 and 1.71 for predicting no change", "least_change_taken_as_resolved": "0.8 eV"}}, "failed": {"a barrier's change between two metals on one substrate": "an error of 0.44 eV, against a bar of 0.40 and 0.38 for predicting no change", "work of separation": "an error in a change of 1.04 J/m², against a bar of 0.45 and 0.54 for predicting no change"}}, "known_limit": "Against measurements of liquid metals on crystals with a gap, this method's works of separation did worse than predicting no change. They are those of ideal, clean faces, and can be many times the measured ones, above all on diamond, SiC and nitrides.", "warnings": ["Only those faces of Y₂Ge₂O₇ that have small cells were tried, so it may have one of lower energy.", "Nothing tests how far the two crystals would react in time, or whether this interface could be grown. Other faces, endings or oxygen contents can give very different values."], "caution": "Some of these results are doubtful; see the notes after them.", "substrate": {"formula": "Y2Ge2O7", "space_group": "P4_32_12", "lattice_lengths_A": [6.799, 6.799, 12.379], "face": "(001)", "cells_in_the_ending": 1, "outer_planes_before_relaxing": "O, O at 0.3 Å, YGeO at 0.9 Å, O at 2.5 Å (the cut goes through a plane of Y₂Ge₂O₂, and leaves it partly filled, with YGeO)", "on_the_relaxed_bare_face": "each element's outermost atom lies at a depth of 0.0 Å for O, 0.9 Å for Ge and 1.0 Å for Y", "hse06_gap_eV": 5.83, "r2scan_rvv10_gap_without_spin_orbit_coupling_eV": 4.65, "spin_orbit_coupling_included": true, "bare_ionisation_energy_eV": 8.81, "bare_electron_affinity_eV": 2.98}, "film": {"formula": "Mo5Si3", "space_group": "I4/mcm", "lattice_lengths_A": [9.634, 9.634, 4.892], "face": "(100)", "cells_in_the_ending": 1, "outer_planes_before_relaxing": "Mo₂, Mo₂Si₂ at 0.7 Å, Mo₂ at 1.5 Å, Si₂ at 2.4 Å", "on_the_relaxed_bare_face": "each element's outermost atom lies at a depth of 0.0 Å for Mo and 0.2 Å for Si", "note": "The lattice lengths are the unstrained crystal's, and the bare levels the strained film's.", "bare_work_function_eV": 4.3}, "fit": "2 cells of Mo₅Si₃(100) on 2 of Y₂Ge₂O₇(001), with [001] along [110], in 92.5 Å² and 228 atoms; the film is strained by −0.2% and −1.7% in the plane and +0.8% along its normal", "values": {"electron_barrier_eV": null, "hole_barrier_eV": null, "work_of_separation_J_per_m2": null, "shortest_distance_across_A": 1.8, "interface_dipole_eV": null}, "standard_errors": {}, "definitions": {"electron_barrier_eV": "The substrate's conduction edge less the Fermi level.", "hole_barrier_eV": "The Fermi level less the substrate's valence edge.", "work_of_separation_J_per_m2": "The energy to part the interface into two relaxed slabs, with the film still strained.", "shortest_distance_across_A": "The shortest distance between an atom of the substrate and one of the film.", "interface_dipole_eV": "How far joining raises the film's levels against the substrate's, from where a common vacuum level puts them."}, "search": ["Y₂Ge₂O₇ ends, before relaxing and in one cell of its face, in O, O at 0.3 Å, YGeO at 0.9 Å, O at 2.5 Å (the cut goes through a plane of Y₂Ge₂O₂, and leaves it partly filled, with YGeO)", "Mo₅Si₃ ends, before relaxing and in one cell of its face, in Mo₂, Mo₂Si₂ at 0.7 Å, Mo₂ at 1.5 Å, Si₂ at 2.4 Å"], "other_endings": null, "bonding": "shortest distance across 1.80 Å (Mo–O, the film's atom first); contacts within 1.17 times their covalent radii and 0.7 Å of both atoms' shortest: Mo–O 8.7 per nm² at 1.80–2.19 Å, Mo–Ge 2.2 per nm² at 2.66–2.99 Å, Si–Y 2.2 per nm² at 2.84–2.88 Å", "structure": {"cell_A": [[6.799, 6.799, 0.0], [-6.799, 6.799, 0.0], [0.0, 0.0, 48.0]], "symbols": "O O Y Ge O O O O Y Ge O O Ge Y O O O O O Y Ge O O Ge Y O O O O O Y Ge O O Ge Y O O O O O Y Ge O O Ge Y O O O O O Y Ge O O Ge Y O O O O Ge Y O O O O Y Ge O O O O Y Ge O O Ge Y O O O O O Y Ge O O Ge Y O O O O O Y Ge O O Ge Y O O O O O Y Ge O O Ge Y O O O O O Y Ge O O Ge Y O O O O Ge Y O O Si Si Mo Mo Mo Mo Si Si Mo Mo Mo Mo Si Si Mo Mo Si Si Mo Mo Mo Mo Si Si Mo Mo Mo Mo Si Si Mo Mo Si Si Mo Mo Mo Mo Si Si Mo Mo Mo Mo Si Si Mo Mo Si Si Mo Mo Mo Mo Si Si Mo Mo Mo Mo Si Si Mo Mo Si Si Mo Mo Mo Mo Si Si Mo Mo Mo Mo Si Si Mo Mo Si Si Mo Mo Mo Mo Si Si Mo Mo Mo Mo Si Si Mo Mo", "substrate_atoms": 132, "positions_from_the_learned_potential_A": [[-3.28, 8.4, 7.17], [-1.87, 11.13, 6.73], [4.16, 6.21, 7.44], [-2.84, 10.02, 7.7], [2.84, 4.62, 8.22], [-1.92, 9.47, 9.18], [4.72, 6.17, 9.51], [0.41, 4.55, 10.2], [2.5, 5.67, 10.4], [-0.66, 12.69, 10.51], [-6.23, 7.13, 10.29], [2.88, 3.58, 10.89], [-2.7, 9.15, 10.73], [0.83, 2.49, 10.78], [-3.84, 7.85, 11.18], [-1.23, 9.06, 11.66], [5.39, 5.6, 12.09], [2.38, 5.55, 12.69], [1.1, 2.97, 13.01], [-4.4, 7.64, 13.55], [2.36, 4.08, 13.61], [-3.19, 9.67, 13.66], [0.21, 0.53, 13.69], [5.76, 6.12, 13.75], [-1.0, 9.35, 13.81], [-2.3, 7.23, 14.35], [-0.97, 11.45, 14.68], [2.06, 4.74, 15.23], [-4.65, 7.77, 15.78], [-0.43, 9.1, 16.11], [-2.55, 7.8, 16.64], [0.68, 1.04, 16.71], [6.27, 6.59, 16.76], [-2.87, 9.99, 16.79], [2.72, 4.44, 16.84], [-0.85, 11.2, 16.9], [3.83, 5.7, 17.44], [1.25, 4.37, 17.77], [1.34, 1.34, 18.32], [-2.43, 8.05, 18.87], [-1.1, 10.63, 19.2], [4.4, 5.95, 19.74], [-2.36, 9.52, 19.8], [3.19, 3.93, 19.85], [-0.21, 13.07, 19.88], [-5.76, 7.48, 19.94], [1.0, 4.24, 20.0], [2.3, 6.37, 20.58], [1.0, 2.1, 20.95], [-2.11, 8.77, 21.36], [4.7, 5.77, 22.1], [0.54, 4.46, 22.24], [2.55, 5.81, 22.8], [-0.69, 12.54, 23.15], [-6.26, 6.98, 23.09], [2.86, 3.63, 23.07], [-2.75, 9.17, 22.94], [0.94, 2.31, 23.25], [-3.76, 7.86, 23.53], [-1.23, 9.45, 23.76], [5.5, 5.72, 24.84], [0.41, 2.15, 25.86], [5.08, 6.63, 26.47], [-1.21, 9.43, 25.89], [-1.02, 7.27, 25.98], [3.68, 3.87, 25.94], [3.52, 8.4, 7.17], [-1.87, 4.33, 6.73], [-2.64, 6.21, 7.44], [-2.84, 3.22, 7.7], [-3.96, 4.62, 8.22], [-1.92, 2.67, 9.18], [-2.08, 6.17, 9.51], [0.41, 11.35, 10.2], [-4.3, 5.67, 10.4], [-0.66, 5.89, 10.51], [0.57, 7.13, 10.29], [2.88, 10.38, 10.89], [4.1, 9.15, 10.73], [0.83, 9.29, 10.78], [2.96, 7.85, 11.18], [-1.23, 2.26, 11.66], [-1.41, 5.6, 12.09], [-4.41, 5.55, 12.69], [1.1, 9.77, 13.01], [2.4, 7.64, 13.55], [2.36, 10.88, 13.61], [3.61, 9.67, 13.66], [0.21, 7.33, 13.69], [-1.04, 6.12, 13.75], [-1.0, 2.55, 13.81], [4.5, 7.23, 14.35], [-0.97, 4.65, 14.68], [-4.74, 4.74, 15.23], [2.15, 7.77, 15.78], [-0.43, 2.3, 16.11], [4.24, 7.8, 16.64], [0.68, 7.84, 16.71], [-0.53, 6.59, 16.76], [-2.87, 3.19, 16.79], [-4.08, 4.44, 16.84], [-0.85, 4.4, 16.9], [-2.97, 5.7, 17.44], [1.25, 11.17, 17.77], [1.34, 8.14, 18.32], [4.37, 8.05, 18.87], [-1.1, 3.83, 19.2], [-2.4, 5.95, 19.74], [-2.36, 2.72, 19.8], [-3.61, 3.93, 19.85], [-0.21, 6.27, 19.88], [1.04, 7.48, 19.94], [1.0, 11.04, 20.0], [-4.51, 6.34, 20.58], [1.0, 8.93, 20.93], [4.74, 8.83, 21.36], [-2.16, 5.72, 21.99], [0.51, 11.32, 22.5], [-4.28, 5.85, 22.78], [-0.65, 5.63, 22.81], [0.42, 6.99, 23.04], [3.01, 10.49, 23.29], [4.05, 9.11, 22.94], [0.98, 9.18, 23.22], [2.91, 7.88, 23.39], [-1.28, 2.36, 23.84], [-0.91, 5.09, 24.48], [1.04, 9.64, 25.75], [0.38, 6.15, 25.55], [-1.55, 3.33, 25.76], [4.08, 8.23, 26.44], [-0.42, 5.0, 26.97], [-0.43, 8.66, 41.26], [-0.96, 12.6, 41.27], [1.29, 6.93, 40.58], [4.1, 7.51, 40.58], [-2.74, 7.58, 40.17], [-2.04, 10.29, 40.17], [-0.99, 5.83, 39.79], [3.0, 5.23, 39.78], [2.02, 2.81, 38.79], [-0.02, 8.26, 38.78], [1.0, 5.53, 38.08], [2.7, 7.23, 38.08], [-2.4, 8.93, 38.05], [-0.7, 10.64, 38.05], [1.69, 9.94, 37.34], [3.71, 4.52, 37.34], [4.7, 6.93, 36.44], [0.71, 7.52, 36.44], [-0.36, 12.0, 35.91], [-1.03, 9.27, 35.91], [2.37, 5.86, 35.41], [-0.36, 5.2, 35.41], [4.11, 4.15, 34.85], [-2.1, 6.91, 34.85], [0.33, 7.91, 33.98], [1.68, 3.16, 33.98], [-0.7, 10.63, 33.23], [-2.4, 8.93, 33.24], [2.7, 7.23, 33.23], [1.0, 5.53, 33.23], [3.38, 4.87, 32.52], [2.03, 9.61, 32.48], [-0.41, 8.63, 31.61], [5.81, 5.85, 31.57], [1.35, 6.92, 31.07], [4.08, 7.58, 31.04], [-2.78, 7.55, 30.56], [-2.05, 10.31, 30.59], [-0.98, 5.86, 30.15], [3.06, 5.28, 30.08], [2.0, 2.78, 29.15], [0.0, 8.27, 29.14], [1.07, 5.52, 28.54], [2.7, 7.17, 28.37], [-2.43, 8.93, 28.48], [-0.72, 10.68, 28.41], [1.53, 9.89, 27.6], [3.61, 4.4, 27.65], [-3.83, 5.26, 41.26], [-4.36, 9.2, 41.27], [-2.1, 3.53, 40.58], [0.7, 4.11, 40.58], [0.66, 10.98, 40.17], [-5.44, 6.89, 40.17], [2.41, 9.23, 39.79], [-0.4, 1.83, 39.78], [5.42, 6.21, 38.79], [-3.42, 4.86, 38.78], [4.4, 8.93, 38.08], [-0.7, 3.83, 38.08], [1.0, 12.33, 38.05], [-4.1, 7.24, 38.05], [-1.71, 6.54, 37.34], [0.31, 1.12, 37.34], [1.3, 3.53, 36.44], [-2.69, 4.12, 36.44], [-3.76, 8.6, 35.91], [-4.43, 5.87, 35.91], [-1.03, 2.47, 35.41], [3.04, 8.6, 35.41], [0.71, 0.75, 34.85], [1.3, 10.31, 34.85], [-3.07, 4.51, 33.98], [5.08, 6.56, 33.98], [-4.1, 7.23, 33.23], [1.0, 12.33, 33.24], [-0.7, 3.83, 33.23], [4.4, 8.93, 33.23], [-0.02, 1.45, 32.51], [-1.37, 6.2, 32.54], [-3.8, 5.22, 31.58], [2.4, 2.42, 31.62], [-2.08, 3.49, 31.11], [0.67, 4.16, 31.11], [0.69, 10.98, 30.54], [-5.42, 6.85, 30.53], [2.4, 9.22, 29.99], [-0.4, 1.73, 30.06], [5.46, 6.22, 29.04], [-3.44, 4.8, 29.08], [4.43, 8.92, 28.46], [-0.73, 3.81, 28.67], [1.02, 12.35, 28.23], [-4.06, 7.2, 28.24], [-1.61, 6.57, 27.85], [0.46, 1.34, 27.55]], "relaxed_positions_A": [[-3.28, 8.4, 7.17], [-1.87, 11.13, 6.73], [4.16, 6.21, 7.44], [-2.84, 10.02, 7.7], [2.84, 4.62, 8.22], [-1.92, 9.47, 9.18], [4.72, 6.17, 9.51], [0.41, 4.55, 10.2], [2.5, 5.67, 10.4], [-0.66, 12.69, 10.51], [-6.23, 7.13, 10.29], [2.88, 3.58, 10.89], [-2.7, 9.15, 10.73], [0.83, 2.49, 10.78], [-3.84, 7.85, 11.18], [-1.23, 9.06, 11.66], [5.39, 5.6, 12.09], [2.38, 5.55, 12.69], [1.1, 2.97, 13.01], [-4.4, 7.64, 13.55], [2.36, 4.08, 13.61], [-3.19, 9.67, 13.66], [0.21, 0.53, 13.69], [5.76, 6.12, 13.75], [-1.0, 9.35, 13.81], [-2.3, 7.23, 14.35], [-0.97, 11.45, 14.68], [2.06, 4.74, 15.23], [-4.65, 7.77, 15.78], [-0.43, 9.1, 16.11], [-2.55, 7.8, 16.64], [0.68, 1.04, 16.71], [6.27, 6.59, 16.76], [-2.87, 9.99, 16.79], [2.72, 4.44, 16.84], [-0.85, 11.2, 16.9], [3.83, 5.7, 17.44], [1.25, 4.37, 17.77], [1.34, 1.34, 18.32], [-2.43, 8.05, 18.87], [-1.1, 10.63, 19.2], [4.4, 5.95, 19.74], [-2.36, 9.52, 19.8], [3.19, 3.93, 19.85], [-0.21, 13.07, 19.88], [-5.76, 7.48, 19.94], [1.0, 4.24, 20.0], [2.3, 6.36, 20.55], [0.99, 2.1, 20.93], [-2.11, 8.77, 21.35], [4.69, 5.75, 22.04], [0.55, 4.46, 22.21], [2.55, 5.81, 22.79], [-0.7, 12.53, 23.11], [-6.26, 6.98, 23.02], [2.86, 3.63, 23.05], [-2.74, 9.17, 22.95], [0.94, 2.29, 23.26], [-3.78, 7.86, 23.49], [-1.23, 9.43, 23.76], [5.5, 5.7, 24.78], [0.4, 2.08, 25.83], [4.89, 6.55, 26.46], [-1.21, 9.45, 25.91], [-1.1, 7.26, 25.91], [3.65, 3.8, 25.92], [3.52, 8.4, 7.17], [-1.87, 4.33, 6.73], [-2.64, 6.21, 7.44], [-2.84, 3.22, 7.7], [-3.96, 4.62, 8.22], [-1.92, 2.67, 9.18], [-2.08, 6.17, 9.51], [0.41, 11.35, 10.2], [-4.3, 5.67, 10.4], [-0.66, 5.89, 10.51], [0.57, 7.13, 10.29], [2.88, 10.38, 10.89], [4.1, 9.15, 10.73], [0.83, 9.29, 10.78], [2.96, 7.85, 11.18], [-1.23, 2.26, 11.66], [-1.41, 5.6, 12.09], [-4.41, 5.55, 12.69], [1.1, 9.77, 13.01], [2.4, 7.64, 13.55], [2.36, 10.88, 13.61], [3.61, 9.67, 13.66], [0.21, 7.33, 13.69], [-1.04, 6.12, 13.75], [-1.0, 2.55, 13.81], [4.5, 7.23, 14.35], [-0.97, 4.65, 14.68], [-4.74, 4.74, 15.23], [2.15, 7.77, 15.78], [-0.43, 2.3, 16.11], [4.24, 7.8, 16.64], [0.68, 7.84, 16.71], [-0.53, 6.59, 16.76], [-2.87, 3.19, 16.79], [-4.08, 4.44, 16.84], [-0.85, 4.4, 16.9], [-2.97, 5.7, 17.44], [1.25, 11.17, 17.77], [1.34, 8.14, 18.32], [4.37, 8.05, 18.87], [-1.1, 3.83, 19.2], [-2.4, 5.95, 19.74], [-2.36, 2.72, 19.8], [-3.61, 3.93, 19.85], [-0.21, 6.27, 19.88], [1.04, 7.48, 19.94], [1.0, 11.04, 20.0], [-4.51, 6.34, 20.55], [1.0, 8.94, 20.91], [4.71, 8.81, 21.35], [-2.16, 5.7, 21.97], [0.49, 11.31, 22.44], [-4.29, 5.85, 22.78], [-0.64, 5.62, 22.78], [0.42, 7.0, 22.96], [2.99, 10.5, 23.25], [4.04, 9.12, 22.93], [0.97, 9.19, 23.23], [2.91, 7.88, 23.37], [-1.27, 2.39, 23.8], [-0.85, 5.09, 24.46], [1.03, 9.66, 25.7], [0.37, 6.21, 25.52], [-1.47, 3.32, 25.73], [4.11, 8.27, 26.4], [-0.36, 5.05, 26.95], [-0.4, 8.7, 41.28], [-0.93, 12.63, 41.28], [1.32, 6.97, 40.6], [4.13, 7.55, 40.6], [-2.71, 7.62, 40.18], [-2.02, 10.32, 40.19], [-0.97, 5.86, 39.8], [3.02, 5.26, 39.8], [2.05, 2.84, 38.8], [0.01, 8.29, 38.8], [1.03, 5.56, 38.1], [2.72, 7.26, 38.1], [-2.37, 8.97, 38.07], [-0.67, 10.67, 38.07], [1.72, 9.97, 37.35], [3.74, 4.56, 37.35], [4.72, 6.97, 36.45], [0.73, 7.56, 36.45], [-0.34, 12.03, 35.92], [-1.01, 9.3, 35.92], [2.39, 5.9, 35.42], [-0.34, 5.23, 35.43], [4.13, 4.18, 34.87], [-2.08, 6.95, 34.87], [0.35, 7.94, 34.0], [1.7, 3.19, 34.0], [-0.67, 10.66, 33.25], [-2.37, 8.96, 33.25], [2.73, 7.27, 33.25], [1.03, 5.57, 33.25], [3.4, 4.9, 32.5], [2.05, 9.64, 32.49], [-0.39, 8.67, 31.62], [5.84, 5.88, 31.58], [1.37, 6.93, 31.09], [4.08, 7.62, 31.03], [-2.73, 7.57, 30.56], [-2.05, 10.36, 30.59], [-0.95, 5.87, 30.13], [3.1, 5.35, 30.05], [1.99, 2.85, 29.17], [0.03, 8.27, 29.18], [1.09, 5.52, 28.51], [2.67, 7.23, 28.34], [-2.43, 8.98, 28.48], [-0.7, 10.71, 28.4], [1.52, 9.9, 27.54], [3.63, 4.46, 27.59], [-3.8, 5.3, 41.28], [-4.33, 9.23, 41.28], [-2.08, 3.57, 40.6], [0.73, 4.15, 40.6], [0.69, 11.02, 40.18], [-5.42, 6.92, 40.19], [2.43, 9.26, 39.8], [-0.38, 1.86, 39.8], [5.45, 6.24, 38.8], [-3.39, 4.89, 38.8], [4.43, 8.96, 38.1], [-0.68, 3.86, 38.1], [1.03, 12.37, 38.07], [-4.07, 7.27, 38.07], [-1.68, 6.58, 37.35], [0.34, 1.16, 37.35], [1.32, 3.57, 36.45], [-2.67, 4.16, 36.45], [-3.74, 8.63, 35.92], [-4.41, 5.9, 35.92], [-1.01, 2.5, 35.42], [3.06, 8.63, 35.43], [0.73, 0.78, 34.87], [1.32, 10.35, 34.87], [-3.05, 4.54, 34.0], [5.1, 6.59, 34.0], [-4.07, 7.26, 33.25], [1.02, 12.36, 33.25], [-0.67, 3.87, 33.25], [4.43, 8.97, 33.25], [0.0, 1.48, 32.51], [-1.35, 6.24, 32.53], [-3.8, 5.28, 31.6], [2.43, 2.44, 31.63], [-2.07, 3.55, 31.12], [0.69, 4.19, 31.12], [0.73, 10.99, 30.54], [-5.44, 6.91, 30.52], [2.43, 9.26, 29.99], [-0.41, 1.79, 30.06], [5.48, 6.29, 29.03], [-3.37, 4.81, 29.1], [4.4, 8.97, 28.42], [-0.71, 3.83, 28.61], [1.07, 12.36, 28.21], [-4.03, 7.23, 28.24], [-1.56, 6.66, 27.81], [0.47, 1.37, 27.57]], "largest_force_eV_per_A": 0.07}, "notes_on_the_results": {"warnings": ["Y₂Ge₂O₇'s bare levels, and so the dipole, are those of its partly filled plane, and may be far from a real surface's. So may the line-up, where the crystals hardly bond.", "The joined cell has rearranged, moving an atom of O in Y₂Ge₂O₇ by 2.6 Å, and another search could end elsewhere.", "The crystals have begun to react or mix, and the values include that. These atoms have lost at least half of their shortest bonds to their own crystal, and are bonded to the other: 3 O of Y₂Ge₂O₇ (from Ge to Mo) and 1 Ge of Y₂Ge₂O₇ (from O to Mo).", "Alone, the slab of Y₂Ge₂O₇ has rearranged, moving an atom of O by 2.5 Å. Its bare levels are that slab's, and the work is measured against it.", "The method joins the film to the table's slab again only where under 0.5 J/m² of work is left, so this joined cell is the search's own, and may not be the lowest. A lower one would have a higher work, and could have another line-up and dipole.", "The comparison with measurements had each search's own bare slabs and joined cell, so it doesn't test a work that is found this way."], "why_null": "Values of electron_barrier_eV, hole_barrier_eV, work_of_separation_J_per_m2, interface_dipole_eV and other_endings that aren't known to be sound are left out."}, "run_times": ["structure search with the learned potential PET-MAD and D3 (228 atoms): 1,134 s on 16 vCPUs (Intel Xeon).", "r²SCAN+rVV10 potentials and edges of a bulk crystal in our DFT code (44 atoms): 14 s on 16 vCPUs (AMD EPYC).", "HSE06 band edges of a bulk crystal in our DFT code (44 atoms): 17 s on 60 vCPUs (AMD EPYC).", "r²SCAN+rVV10 relaxation of a slab in our DFT code, 7 runs (96 to 228 atoms): 107 to 1,576 s each on 16 vCPUs (Intel Xeon).", "r²SCAN+rVV10 single point of a slab in our DFT code, 3 runs (228 atoms): 488 to 731 s each on 60 vCPUs (Intel Xeon).", "r²SCAN+rVV10 single point of a slab in our DFT code, 4 runs (96 to 132 atoms): 76 to 192 s each on 16 vCPUs (AMD EPYC, Intel Xeon).", "r²SCAN+rVV10 single point of the table's slab in our DFT code (132 atoms): 263 s on 16 vCPUs (Intel Xeon).", "HSE06 band edges of Y₂Ge₂O₇, at listed points and over the zone, in our DFT code (44 atoms): 32 s on 16 vCPUs (AMD EPYC)."]}